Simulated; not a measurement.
{"series": "Wet etching by H₃O⁺ (hydrolysis), with 3 further water molecules: Si–NH₂, with NH₂ or OH on the centre", "what_changes": "the number of OH groups on the centre", "about": "These values are gathered from the members' own records, and the series may have further members that aren't given here. A pair of members is compared in the methods that have both. The methods disagree on it if two put it in opposite orders, each by more than any stated margin, and it's otherwise too close to tell if one is within that margin. Signs are counted likewise. A percentage is null where the mean size is within the margin. Agreement between methods doesn't show that they're right.", "quantities": [{"quantity": "the free-energy barrier at 25 °C, in kJ/mol, as the largest rise from the separate reactants, their complex or an intermediate", "methods_and_checks": ["Each cluster is a free molecule, whose name gives the bond that breaks after a dash, or as atoms 1 and 2 of its SMILES, and one step's rate isn't a film's etch rate. The functionals' values are def2-TZVPD single points by PySCF 2.15.1, in SMD water unless another continuum is named, on B3LYP-D4's structures, which a learned potential proposed, and with B3LYP-D4's vibrations. Any CCSD(T) is Psi4 1.11's DLPNO, with MP2's correction to the basis limit and ωB97M-V's solvation. The separate reactants are the cluster alone, and the etchant with its waters, each at 1 mol/L but for water, which is pure. Every method's barrier is along the path whose top is the lowest found by ωB97M-V, though it may start from a minimum beside that path, and every method's highest free energy is on that same path, which needn't be the lowest by the other methods. These calculations missed their check against measurements. ωB97M-V's barriers are 13 kJ/mol (17%) off on average for molecules in water, and order 49 of 53 clearly different pairs rightly, but its differences are about as far off as the measured ones are large. Against films' etch rates it's 27 kJ/mol (30%) off for Si, Ge and their compounds, and 44 (54%) too low for metals' oxides. It orders only 24 of 35 clear pairs of films rightly, and wrongly makes nitride faster than silica in dilute HF, and Ge slower than Si in H₂O₂.", "Water's own path also runs in such a bath, so a barrier above water's doesn't mean that this etchant slows the step."], "members": [{"member": "Si(NH₂)₃–NH₂", "note": "Associative.", "ωB97M-V": 38.9, "PBE0-D3(BJ)": 39.9, "r²SCAN-D4": 41.2, "LC-ωPBE-D3(BJ)": 44.8, "CCSD(T)": 43.3, "ωB97M-V in C-PCM": 35.1}, {"member": "Si(NH₂)₂(OH)–NH₂", "note": "Associative. Its record lists a doubt.", "ωB97M-V": 33.5, "PBE0-D3(BJ)": 33.8, "r²SCAN-D4": 34.2, "LC-ωPBE-D3(BJ)": 38.7, "CCSD(T)": 37.4, "ωB97M-V in C-PCM": 28.8}, {"member": "Si(NH₂)(OH)₂–NH₂", "note": "Associative.", "ωB97M-V": 29.2, "PBE0-D3(BJ)": 32.9, "r²SCAN-D4": 31.7, "LC-ωPBE-D3(BJ)": 35.9, "CCSD(T)": 32.9, "ωB97M-V in C-PCM": 27.5}, {"member": "Si(OH)₃–NH₂", "note": "Associative.", "ωB97M-V": 29.0, "PBE0-D3(BJ)": 29.0, "r²SCAN-D4": 23.7, "LC-ωPBE-D3(BJ)": 31.0, "CCSD(T)": 32.7, "ωB97M-V in C-PCM": 29.2}], "agreement": {"margin": 4.0, "all methods": {"on_each_member's_sign": {"agree": 4, "disagree": 0}, "on_each_pair's_order": {"agree": 3, "disagree": 0, "too_close_to_tell": 3}}, "PBE0-D3(BJ) against ωB97M-V": {"on_each_member's_sign": {"agree": 4, "disagree": 0}, "on_each_pair's_order": {"agree": 4, "disagree": 0, "too_close_to_tell": 2}, "mean_difference": 1.25, "mean_absolute_difference_as_percent_of_the_mean_size": 3.8, "mean_absolute_difference_in_changes_between_members_as_percent_of_their_mean_size": 34.7}, "r²SCAN-D4 against ωB97M-V": {"on_each_member's_sign": {"agree": 4, "disagree": 0}, "on_each_pair's_order": {"agree": 4, "disagree": 0, "too_close_to_tell": 2}, "mean_difference": 0.05, "mean_absolute_difference_as_percent_of_the_mean_size": 8.3, "mean_absolute_difference_in_changes_between_members_as_percent_of_their_mean_size": 73.5}, "LC-ωPBE-D3(BJ) against ωB97M-V": {"on_each_member's_sign": {"agree": 4, "disagree": 0}, "on_each_pair's_order": {"agree": 4, "disagree": 0, "too_close_to_tell": 2}, "mean_difference": 4.95, "mean_absolute_difference_as_percent_of_the_mean_size": 15.2, "mean_absolute_difference_in_changes_between_members_as_percent_of_their_mean_size": 43.5}, "CCSD(T) against ωB97M-V": {"on_each_member's_sign": {"agree": 4, "disagree": 0}, "on_each_pair's_order": {"agree": 5, "disagree": 0, "too_close_to_tell": 1}, "mean_difference": 3.92, "mean_absolute_difference_as_percent_of_the_mean_size": 12.0, "mean_absolute_difference_in_changes_between_members_as_percent_of_their_mean_size": 6.8}, "ωB97M-V in C-PCM against ωB97M-V": {"on_each_member's_sign": {"agree": 4, "disagree": 0}, "on_each_pair's_order": {"agree": 3, "disagree": 0, "too_close_to_tell": 3}, "mean_difference": -2.5, "mean_absolute_difference_as_percent_of_the_mean_size": 8.0, "mean_absolute_difference_in_changes_between_members_as_percent_of_their_mean_size": 49.4}}}, {"quantity": "the path's highest free energy above the separate reactants at 25 °C, in kJ/mol", "methods_and_checks": ["Each cluster is a free molecule, whose name gives the bond that breaks after a dash, or as atoms 1 and 2 of its SMILES, and one step's rate isn't a film's etch rate. The functionals' values are def2-TZVPD single points by PySCF 2.15.1, in SMD water unless another continuum is named, on B3LYP-D4's structures, which a learned potential proposed, and with B3LYP-D4's vibrations. Any CCSD(T) is Psi4 1.11's DLPNO, with MP2's correction to the basis limit and ωB97M-V's solvation. The separate reactants are the cluster alone, and the etchant with its waters, each at 1 mol/L but for water, which is pure. Every method's barrier is along the path whose top is the lowest found by ωB97M-V, though it may start from a minimum beside that path, and every method's highest free energy is on that same path, which needn't be the lowest by the other methods. These calculations missed their check against measurements. ωB97M-V's barriers are 13 kJ/mol (17%) off on average for molecules in water, and order 49 of 53 clearly different pairs rightly, but its differences are about as far off as the measured ones are large. Against films' etch rates it's 27 kJ/mol (30%) off for Si, Ge and their compounds, and 44 (54%) too low for metals' oxides. It orders only 24 of 35 clear pairs of films rightly, and wrongly makes nitride faster than silica in dilute HF, and Ge slower than Si in H₂O₂.", "Water's own path also runs in such a bath, so a barrier above water's doesn't mean that this etchant slows the step."], "members": [{"member": "Si(NH₂)₃–NH₂", "ωB97M-V": -3.5, "PBE0-D3(BJ)": -6.1, "r²SCAN-D4": -6.4, "LC-ωPBE-D3(BJ)": -3.6, "CCSD(T)": 1.3, "ωB97M-V in C-PCM": -5.2}, {"member": "Si(NH₂)₂(OH)–NH₂", "ωB97M-V": -2.3, "PBE0-D3(BJ)": -2.2, "r²SCAN-D4": -5.7, "LC-ωPBE-D3(BJ)": 0.2, "CCSD(T)": 1.5, "ωB97M-V in C-PCM": -4.8}, {"member": "Si(NH₂)(OH)₂–NH₂", "ωB97M-V": 0.6, "PBE0-D3(BJ)": 0.0, "r²SCAN-D4": -3.4, "LC-ωPBE-D3(BJ)": 4.0, "CCSD(T)": 2.0, "ωB97M-V in C-PCM": -2.5}, {"member": "Si(OH)₃–NH₂", "ωB97M-V": 16.2, "PBE0-D3(BJ)": 14.7, "r²SCAN-D4": 7.6, "LC-ωPBE-D3(BJ)": 21.4, "CCSD(T)": 18.8, "ωB97M-V in C-PCM": 12.4}], "agreement": {"margin": 4.0, "all methods": {"on_each_member's_sign": {"agree": 1, "disagree": 0, "too_close_to_tell": 3}, "on_each_pair's_order": {"agree": 3, "disagree": 0, "too_close_to_tell": 3}}, "PBE0-D3(BJ) against ωB97M-V": {"on_each_member's_sign": {"agree": 1, "disagree": 0, "too_close_to_tell": 3}, "on_each_pair's_order": {"agree": 4, "disagree": 0, "too_close_to_tell": 2}, "mean_difference": -1.15, "mean_absolute_difference_as_percent_of_the_mean_size": 21.2, "mean_absolute_difference_in_changes_between_members_as_percent_of_their_mean_size": 14.5}, "r²SCAN-D4 against ωB97M-V": {"on_each_member's_sign": {"agree": 1, "disagree": 0, "too_close_to_tell": 3}, "on_each_pair's_order": {"agree": 3, "disagree": 0, "too_close_to_tell": 3}, "mean_difference": -4.72, "mean_absolute_difference_as_percent_of_the_mean_size": 83.6, "mean_absolute_difference_in_changes_between_members_as_percent_of_their_mean_size": 28.5}, "LC-ωPBE-D3(BJ) against ωB97M-V": {"on_each_member's_sign": {"agree": 1, "disagree": 0, "too_close_to_tell": 3}, "on_each_pair's_order": {"agree": 4, "disagree": 0, "too_close_to_tell": 2}, "mean_difference": 2.75, "mean_absolute_difference_as_percent_of_the_mean_size": 49.6, "mean_absolute_difference_in_changes_between_members_as_percent_of_their_mean_size": 27.1}, "CCSD(T) against ωB97M-V": {"on_each_member's_sign": {"agree": 1, "disagree": 0, "too_close_to_tell": 3}, "on_each_pair's_order": {"agree": 3, "disagree": 0, "too_close_to_tell": 3}, "mean_difference": 3.15, "mean_absolute_difference_as_percent_of_the_mean_size": 55.8, "mean_absolute_difference_in_changes_between_members_as_percent_of_their_mean_size": 18.4}, "ωB97M-V in C-PCM against ωB97M-V": {"on_each_member's_sign": {"agree": 1, "disagree": 0, "too_close_to_tell": 3}, "on_each_pair's_order": {"agree": 3, "disagree": 0, "too_close_to_tell": 3}, "mean_difference": -2.77, "mean_absolute_difference_as_percent_of_the_mean_size": 49.1, "mean_absolute_difference_in_changes_between_members_as_percent_of_their_mean_size": 11.1}}}]}